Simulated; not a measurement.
{"series": "Thermal ALD from MoO2Br2 and NH3", "what_changes": "the film or its face", "about": "These values are gathered from the members' own records, and the series may have further members that aren't given here. A pair of members is compared in the methods that have both. The methods disagree on it if two put it in opposite orders, each by more than any stated margin, and it's otherwise too close to tell if one is within that margin. Signs are counted likewise. A percentage is null where the mean size is within the margin. Agreement between methods doesn't show that they're right.", "quantities": [{"quantity": "the width of the film's window of self-limited growth up to 400 °C, in K (25 for each temperature in it)", "methods_and_checks": ["Our own mean-field simulations of thermal ALD on one face of the film, every 25 °C from 50 to 650 °C, with rate constants from plane-wave DFT: rev-vdW-DF2's structures and vibrations, and each functional's single points. Doses are 10 Pa of the precursor for 2 s and 100 Pa of each co-reactant for 10 s. optB88-vdW is close kin to rev-vdW-DF2, and RPBE has no dispersion, which can give a molecule a false barrier to landing. The model has only the film's own surface and buries free carbon only where a quantity says so, so it can miss the decomposition that ends a real window. It assumes that by-products never return, so that an uphill cycle can run, that a dose of Si or B limits itself, and that just one layer of a compound film can react in a cycle, and mixes freely. It also assumes that H and a co-reactant's own species don't crowd the precursor's, though in DFT's layers they do. Many windows rest on that, so a note gives rev-vdW-DF2's value with shared crowding where it differs. Each cycle has its own list of steps, whose choice can change a carbon-bearing precursor's growth hundreds of times, and decide whether there is any. A full layer can jam, since a step's products need their whole size in it, which can give a false lack of growth. Growth can be very sensitive to those sizes: making one residue 7% smaller cut one cycle's a hundredfold, and giving fragments that differ only in H their own sizes, in place of one, moved some onsets by over 200 K, in several functionals alike. Growth counts as the film's where it's near its composition, the precursor doesn't go on depositing with its residues, and no one foreign solid stays favoured, with over one atom a nm² of its foreign elements on the face, through all the doses (in unlimited growth, the precursor's) of the last cycle, or of most of the last ones where they swing. One usually is after some dose, so a real film may be impure. Growth doesn't count as self-limited where a longer dose of the precursor, or of a co-reactant with Al or Zn, was found to raise the deposit steeply, to several layers. All four functionals put every checked deposition from a halide, a carbonyl or RuO4 too far uphill, by about half of its enthalpy's mean size, so a lack of growth, or etching, may be false even where they agree. This model missed our pass mark against published processes (70% of each outcome right, and temperatures within 50 K, better than guessing their median and 75% in order). So did an earlier version, whose cases guided its changes. It ran at its own doses, on flat faces, and is fitted to no case, but wasn't built blind to any. Growth counted, self-limited or not, at any temperature that the paper tried, unless one foreign solid stayed favoured. The figures are rev-vdW-DF2's. Its new cases are too few for a pass. Of 6 processes that grew the metal, it grew it in 3, but all of those are just old cases with one more dose. In 6 that grew an oxide or a nitride, it grew no metal, but nothing else either. For 7 precursors, its temperatures of decomposition were a mean 219 K from the published ones (42% of the absolute temperature; +162 K with its sign), or 120 K (23%; +40 K) if their carbon can become graphite, against 85 K for guessing their median. Many of the published ones are only upper bounds, and one is disputed. On the old cases, which are no test of the changes, it grew the metal in 19 of the 24 that did (RPBE in 4, and rev-vdW-DF2 in 2 if every adsorbate crowds every other), and wrongly in 3 of the 11 that didn't. It was off by 78 K (16%; +58 K) in 18 lowest reported temperatures of growth, against 47 K for guessing, and by 267 K (50%; +255 K) in 8 of decomposition, or 126 K (24%; +37 K) with graphite, against 86 K. Temperatures outside 50 to 650 °C count as those ends, and without graphite 9 of the 15 precursors didn't decompose below 650 °C. Most of the processes that grew the metal burn the ligands of Ru, Rh or Ir, and none confirms the model's growth from a chloride, or of a silicide or an aluminide. The model also missed our pass mark on published processes for Co, Cu, Ni, Pt, W and four nitrides, with no silicide or aluminide among them. They were listed beforehand, but the model was then changed after runs on closely related cycles, and a few weren't calculated. In rev-vdW-DF2 it grew the metal in 13 of 15 that did (7 if every adsorbate crowds every other, and 4 in RPBE), though two of those were only a Cu precursor's own decomposition. The count stayed at 13 until more of nitrogen's steps were added, which made it 14, but that came after these results had been seen, so the gain is no test. It grew the metal in just 2 of 12 more that had been set aside as poorer tests. It grew a conducting nitride in 2 of 10 that did, and only from 450 °C. Of 28 that gave an oxide, another nitride or nothing, it wrongly grew the conductor in 11 (4 with that crowding), and nothing in 14. With O₂ or O₃ as the only co-reactant, all 12 processes of Co, Cu, Ni and W really gave oxides, but it gave the metal in 7. It was off by a mean 122 K (23% of the absolute temperature; +89 K with its sign) in 11 lowest reported temperatures of growth, most of all on the nitrides, against 79 K for guessing their median. In 11 temperatures of decomposition, many only bounds and none on Cu or Ni, it was off by 264 K (51%; +264 K), or 135 K (26%; +84 K) with graphite, against 66 K. Those figures count as 650 °C the 2 that didn't grow below that, and the 7 that didn't decompose (1 with graphite)."], "members": [{"member": "Mo(110)", "note": "Near or below the simulated amounts of O*, DFT's layers rebuild the face or react, so their saturation is unsure, and a real face may go on reacting.", "rev-vdW-DF2": 0.0, "r²SCAN+rVV10": 0.0, "optB88-vdW": 0.0, "RPBE": 0.0}, {"member": "Mo(111)", "note": "MoO2Br leaves as fast as its vapour pressure in the model allows at 525 to 550 °C in r²SCAN+rVV10; 500 to 525 °C in optB88-vdW. That rate is an upper bound, and the pressure can be several powers of ten off, so any etching, onset or end of growth there is unsure. In rev-vdW-DF2 at 250 to 650 °C the cycles leave over 1.5 units of adsorbed oxide on each nm². Its crowding is from DFT's layers, which from 5 or 6 units a nm² are two storeys of linked oxide, so a real face may go on oxidising. Those curves are unsure among O*, and any oxyhalides keep their footprints. Near or below the simulated amounts of N*, DFT's layers rebuild the face or react, so their saturation is unsure, and a real face may go on reacting.", "rev-vdW-DF2": 0.0, "r²SCAN+rVV10": 0.0, "optB88-vdW": 0.0, "RPBE": 0.0}, {"member": "Mo(321)", "note": "In the model all sites are alike, and each fragment and top has the best place that was found, so on this face every site can act as the step's edge, and the terraces have no paths of their own. Near or below the simulated amounts of N* and O*, DFT's layers rebuild the face or react, so their saturation is unsure, and a real face may go on reacting.", "rev-vdW-DF2": 0.0, "r²SCAN+rVV10": 0.0, "optB88-vdW": 0.0, "RPBE": 0.0}, {"member": "β-Mo₂N(001)", "note": "On a nitride the model has only some of the states through which a real cycle may run, and the metal has to lose its halogens and organic ligands before it joins the film. That can decide the outcome, so a lack of growth may be false. In rev-vdW-DF2 a deposit of another composition grows at 450 to 600 °C, which doesn't count as the film. At 450 °C the solids gain 1.0 N for each Mo. MoO2Br or MoOBr2 leaves as fast as its vapour pressure in the model allows at 475 °C in rev-vdW-DF2; 375 and 500 to 550 °C in r²SCAN+rVV10; 500 to 525 °C in optB88-vdW. That rate is an upper bound, and the pressure can be several powers of ten off, so any etching, onset or end of growth there is unsure. Near or below the simulated amounts of N*, DFT's layers rebuild the face or react, so their saturation is unsure, and a real face may go on reacting.", "rev-vdW-DF2": 0.0, "r²SCAN+rVV10": 0.0, "optB88-vdW": 0.0, "RPBE": 0.0}], "agreement": {"margin": 25.0, "all methods but RPBE": {"on_each_member's_sign": {"agree": 0, "disagree": 0, "too_close_to_tell": 4}, "on_each_pair's_order": {"agree": 0, "disagree": 0, "too_close_to_tell": 6}}, "all methods": {"on_each_member's_sign": {"agree": 0, "disagree": 0, "too_close_to_tell": 4}, "on_each_pair's_order": {"agree": 0, "disagree": 0, "too_close_to_tell": 6}}, "r²SCAN+rVV10 against rev-vdW-DF2": {"on_each_member's_sign": {"agree": 0, "disagree": 0, "too_close_to_tell": 4}, "on_each_pair's_order": {"agree": 0, "disagree": 0, "too_close_to_tell": 6}, "mean_difference": 0.0, "mean_absolute_difference_as_percent_of_the_mean_size": null, "mean_absolute_difference_in_changes_between_members_as_percent_of_their_mean_size": null}, "optB88-vdW against rev-vdW-DF2": {"on_each_member's_sign": {"agree": 0, "disagree": 0, "too_close_to_tell": 4}, "on_each_pair's_order": {"agree": 0, "disagree": 0, "too_close_to_tell": 6}, "mean_difference": 0.0, "mean_absolute_difference_as_percent_of_the_mean_size": null, "mean_absolute_difference_in_changes_between_members_as_percent_of_their_mean_size": null}, "RPBE against rev-vdW-DF2": {"on_each_member's_sign": {"agree": 0, "disagree": 0, "too_close_to_tell": 4}, "on_each_pair's_order": {"agree": 0, "disagree": 0, "too_close_to_tell": 6}, "mean_difference": 0.0, "mean_absolute_difference_as_percent_of_the_mean_size": null, "mean_absolute_difference_in_changes_between_members_as_percent_of_their_mean_size": null}}}]}